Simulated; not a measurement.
{"formula": "InSbTe3", "space_group": "Pnma", "property": "effective masses", "method": {"name": "r²SCAN+rVV10 without spin–orbit coupling or phonons, as the bare bands' conductivity masses, averaged over each edge's carriers at 300 K", "program": "The DFT code and BoltzTraP2 26.3.1", "known_error": "In our tests against HSE06 with spin–orbit coupling, r²SCAN's mean masses were 8% off for the electrons of 12 semiconductors and 13% off for the holes of nine, which were mostly too light."}, "notes": ["The layers lie in the ab plane.", "A carrier's mass is the harmonic mean over directions.", "The distance to the next band is the least at one k-point, among the states within 0.1 eV of the edge.", "Spin–orbit coupling on its heavy atoms can change the masses markedly.", "Coordinates of k are in the reciprocal axes of the conventional cell.", "The remaining notes are on the crystal's structure and ground state.", "Without spin–orbit coupling, a narrow gap in r²SCAN+rVV10 of a compound of Sb, Te, Hg or Tl can be too wide as well as too narrow."], "structure": {"cell": {"a": 10.872, "b": 4.399, "c": 14.585}, "sites": [["In", "4c", 0.1014, 0.25, 0.0734], ["Sb", "4c", 0.0293, 0.25, 0.6233], ["Te", "4c", 0.0568, 0.25, 0.8817], ["Te", "4c", 0.1469, 0.25, 0.4532], ["Te", "4c", 0.2929, 0.25, 0.1949]], "relaxed_in": "r²SCAN+rVV10", "starting_structure": "a guess, made by putting other elements into another crystal's structure, and relaxing or resizing it with learned potentials"}, "values": {"electron_mass_mₑ": 0.37, "electron_masses_by_direction_mₑ": {"along b": 0.25, "along c": 0.44, "along a": 0.55}, "electron_mass_within_layers_mₑ": 0.34, "electron_density_of_states_mass_mₑ": 0.34, "effective_density_of_conduction_states_at_300_K_per_cm3": 5.1e+18, "conduction_bottom_at": "Γ", "distance_to_the_next_conduction_band_eV": 0.47, "hole_mass_mₑ": 0.51, "hole_masses_by_direction_mₑ": {"along b": 0.24, "along c": 1.2, "along a": 1.2}, "hole_mass_within_layers_mₑ": 0.4, "hole_density_of_states_mass_mₑ": 1.1, "effective_density_of_valence_states_at_300_K_per_cm3": 2.7e+19, "valence_top_at": "near k = (0, 0.14, 0)", "distance_to_the_next_valence_band_eV": 0.06}, "ground_state": {"method": "r²SCAN+rVV10", "program": "dft", "energy_above_hull_meV_per_atom": 36, "magnetic_order": "none"}, "run_times": {"this_property": ["r²SCAN+rVV10 single point with band energies, 6 runs (20 atoms, 40 k-points): from 14 s (bands at 24 k-points) to 67 s (bands at 320 k-points) on 16 vCPUs (AMD EPYC), summing to 4.8 min.", "BoltzTraP2, band interpolation and Boltzmann transport (20 atoms, 8 bands, 622 irreducible k-points): 14 s on 4 vCPUs (Intel Xeon).", "Together these used 78 vCPU-minutes."]}}